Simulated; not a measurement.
{"series": "3 layers of BN, stacked as Ab Bc Ca", "what_changes": "the vertical field", "about": "These values are gathered from the members' own records, and the series may have further members that aren't given here. A pair of members is compared in the methods that have both. The methods disagree on it if two put it in opposite orders, each by more than any stated margin, and it's otherwise too close to tell if one is within that margin. Signs are counted likewise. A percentage is null where the mean size is within the margin. Agreement between methods doesn't show that they're right.", "quantities": [{"quantity": "the gap in the stack, in eV", "methods_and_checks": ["Plane-wave PAW DFT in VASP, for free-standing layers with static nuclei, each in its method's own structure. Any values in HSE06 or the RPA are instead single points on the r²SCAN+rVV10 structures. Each layer's type of structure is assumed, and it may never have been made in that form. A stacking's letters are its planes' sites from the bottom, with capitals for the anions and a space between layers. A step is the electrostatic potential in the vacuum above less that below. The response to a field wasn't checked against measurements. The atoms are held."], "members": [{"member": "−2 V/nm", "LDA": 3.736}, {"member": "−1 V/nm", "r²SCAN+rVV10": 4.69, "LDA": 3.914}, {"member": "−0.4 V/nm", "r²SCAN+rVV10": 4.792, "rev-vdW-DF2": 4.145, "LDA": 4.012}, {"member": "0 V/nm", "r²SCAN+rVV10": 4.854, "rev-vdW-DF2": 4.209, "LDA": 4.074, "HSE06": 5.588}, {"member": "+0.4 V/nm", "r²SCAN+rVV10": 4.913, "rev-vdW-DF2": 4.268, "LDA": 4.131}, {"member": "+1 V/nm", "r²SCAN+rVV10": 4.974, "rev-vdW-DF2": 4.346, "LDA": 4.21}, {"member": "+2 V/nm", "LDA": 4.18}], "agreement": {"margin": 0.003, "all methods": {"on_each_member's_sign": {"agree": 5, "disagree": 0}, "on_each_pair's_order": {"agree": 10, "disagree": 0}}, "r²SCAN+rVV10 against LDA": {"on_each_member's_sign": {"agree": 5, "disagree": 0}, "on_each_pair's_order": {"agree": 10, "disagree": 0}, "mean_difference": 0.776, "mean_absolute_difference_as_percent_of_the_mean_size": 19.1, "mean_absolute_difference_in_changes_between_members_as_percent_of_their_mean_size": 5.6}, "rev-vdW-DF2 against LDA": {"on_each_member's_sign": {"agree": 4, "disagree": 0}, "on_each_pair's_order": {"agree": 6, "disagree": 0}, "mean_difference": 0.135, "mean_absolute_difference_as_percent_of_the_mean_size": 3.3, "mean_absolute_difference_in_changes_between_members_as_percent_of_their_mean_size": 2.0}}}]}